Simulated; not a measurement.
{"title": "Diffusion of Ta through Nb₄N₃, as an interstitial", "series": ["Guests in Nb₄N₃, between the sites", "Ta in conducting nitrides, between the sites"], "method": "Plane-wave PAW DFT in our DFT code, in a neutral periodic cell of the ideal crystal, of fixed size, at 0 K, with no zero-point energy or spin–orbit coupling. The learned potential PET-OMat-S 1.0 proposed starting structures, and gives none of the values. r²SCAN relaxed them with quicker settings: a 2×2×2 k-mesh, a smearing of 0.2 eV, coarser grids, larger cores for a host's late metals, and plane waves that fade out around 390 eV. r²SCAN's energies are single points at those structures, on a 6×6×6 mesh (interpolated from a coarser one) with that cutoff at 510 eV and a search for lower electronic and magnetic states, and are extrapolated from a smearing of 0.1 eV to none. PBEsol, RPBE and optB86b-vdW gave single points on the coarse mesh, with spin only where r²SCAN has moments and with those structures stretched to each one's own lattice, and take r²SCAN's correction for the mesh. Tantalum has 13 valence electrons.", "search": "The potential found 33 forms and tried 146 paths between them. r²SCAN then made 43 relaxations, screened the saddles that could matter by single points, and made 37 climbing-image elastic bands, from bent starts. No saddle's vibrations were calculated. The search lets the guest push out a host atom that stays near, but adds no other defect to the ideal crystal. This is diffusion through the perfect lattice, while in a real film grain boundaries are often much faster.", "definitions": "The migration barrier is the highest saddle of the lowest path found on which the guest can travel without end, over the defect's lowest form. The highest saddle over the guest's own element is the solution energy plus the barrier. The guest comes from body-centred cubic Ta. A relaxation volume is by how much the defect would swell the crystal at a fixed shape (which the bulk modulus also assumes), and directions are on the conventional cell's three axes.", "known_errors": "Interstitials' barriers in compounds haven't been checked against measurements. In tests, a final mesh 1.6 times as dense moved 9 barriers by 0.01 eV on average (0.4% of their size, and 0.03 eV at most), and 21 vacancies' formation energies by 0.03 eV on average (1.4% of their size, and 0.13 eV at most). Cells of twice the size moved 14 barriers by 0.09 eV on average (3.0% of their size, and 0.39 eV at most), and 12 vacancies' formation energies by 0.07 eV on average (2.3% of their size, and 0.29 eV at most). VASP in our DFT code's place moved 7 barriers by 0.01 eV on average (0.3% of their size, and 0.02 eV at most), and 4 vacancies' formation energies by 0.01 eV on average (0.3% of their size, and 0.02 eV at most). The search can miss a lower path or form. Of 53 routes that a test searched again, twice as hard and with other potentials, 4 ended with a saddle or a resting form over 0.1 eV lower, and 2 with one that much higher, by up to 23% of the barrier. ", "host": {"name": "Nb₄N₃", "structure": "Nb₄N₃ type, which is rock salt with ordered vacancies on a quarter of the nitrogen sites", "space_group": "I4/mmm (139)", "r²SCAN lattice constants, Å": [4.396, 4.396, 8.615], "r²SCAN bulk modulus, GPa": 299, "supercell": "112 sites, at least 12.31 Å from their images", "formation energy, eV per atom": {"r²SCAN": -1.13, "PBEsol": -1.17, "RPBE": -0.84, "optB86b-vdW": -1.16}, "r²SCAN mean Bader charges, e": {"Nb": 1.36, "N": -1.82}, "r²SCAN chemical potentials, in eV from the pure elements'": {"Nb-rich (where N vacancies cost nothing)": {"Nb": -0.1, "N": -2.51}, "N-rich (where Nb vacancies cost nothing)": {"Nb": -1.73, "N": -0.34}}}, "values": {"migration barrier, eV": {"r²SCAN": 1.2, "PBEsol": 1.05, "RPBE": 1.07, "optB86b-vdW": 1.04}, "solution energy, eV": {"r²SCAN": 7.74, "PBEsol": 7.6, "RPBE": 7.39, "optB86b-vdW": 7.46}, "highest saddle over the guest's own element, eV": {"r²SCAN": 8.95, "PBEsol": 8.66, "RPBE": 8.47, "optB86b-vdW": 8.51}, "directions": "That barrier is for travel within the (0 0 1) plane or any equivalent.", "migration barrier in all three dimensions (an upper bound), eV": {"r²SCAN": 2.69, "PBEsol": 3.17, "RPBE": 2.65, "optB86b-vdW": 3.04}, "with the guest never resting on a host atom's site": {"lowest such form over the lowest of all, eV": {"r²SCAN": 0.26, "PBEsol": 0.27, "RPBE": 0.29, "optB86b-vdW": 0.26}, "migration barrier from that form, eV": {"r²SCAN": 2.43, "PBEsol": 2.9, "RPBE": 2.37, "optB86b-vdW": 2.77}}, "agreement": "r²SCAN, PBEsol, RPBE and optB86b-vdW put the migration barrier from 1.04 to 1.20 eV, a spread of 13% of r²SCAN's value."}, "rates": {"about": "Each is log₁₀ of a rate in s⁻¹, as ν exp(−E/kT) with that functional's energy. ν is 3.9 THz, the frequency in a sine-shaped well of the limiting hop's r²SCAN height, length and mass. That leaves out the entropy and the number of equivalent hops, which can add two or more decades, and an error of 0.1 eV is 0.75 decades at 400 °C.", "one interstitial's passages over the highest saddle": {"100 °C": {"r²SCAN": -3.7, "PBEsol": -1.7, "RPBE": -1.9, "optB86b-vdW": -1.5}, "400 °C": {"r²SCAN": 3.6, "PBEsol": 4.7, "RPBE": 4.5, "optB86b-vdW": 4.8}, "800 °C": {"r²SCAN": 6.9, "PBEsol": 7.6, "RPBE": 7.5, "optB86b-vdW": 7.7}}}, "the lowest form, in r²SCAN": {"form": "The guest is on a site of Nb, 0.07 Å from its centre. An atom of Nb (2.8 Å from the guest) lies off the sites, 2.26 Å from an atom of N.", "guest's nearest atoms' distances, Å": {"N": [2.12, 2.15, 2.2, 2.2]}, "guest's Bader charge, e": 1.34, "guest's Bader volume, Å³": 13.7, "guest's moment, μB": 0.0, "relaxation volume, Å³": 20.2, "atoms around the guest (x y z from it, Å)": "N 0.03 -0.03 -2.12; N 0.22 -0.05 2.14; N 0.04 -2.20 0.00; N 0.13 2.20 -0.01; Nb -2.72 0.51 0.55; Nb -2.20 0.01 -2.11; Nb 2.27 -0.04 -2.06; Nb -2.18 -2.18 0.01; Nb 2.31 -0.04 2.07; Nb 0.09 2.16 -2.25; Nb -1.78 -0.37 2.55; Nb 0.04 2.18 2.27; Nb 2.27 2.18 -0.01; Nb 0.05 -2.25 -2.22; Nb 2.26 -2.24 -0.01; Nb 0.11 -2.30 2.22; Nb -1.95 2.61 -0.23"}, "the highest saddle, in r²SCAN": {"on a hop in which": "an atom of Nb moves 1.43 Å and an atom of Nb moves 1.43 Å", "guest's nearest atoms' distances, Å": {"N": [2.13, 2.13, 2.2, 2.2]}, "guest's Bader charge, e": 1.25, "guest's Bader volume, Å³": 14.2, "guest's moment, μB": 0.0, "relaxation volume, Å³": 19.4, "atoms around the guest (x y z from it, Å)": "N -0.01 -0.02 -2.13; N 0.01 -0.02 2.13; N 0.00 2.20 0.00; N 0.00 -2.20 0.00; Nb 2.27 2.00 -0.04; Nb -2.27 2.00 0.04; Nb 2.18 -0.07 -2.10; Nb -2.18 -0.07 2.10; Nb 2.20 -0.08 2.12; Nb -2.20 -0.08 -2.12; Nb 2.20 -2.22 0.01; Nb -2.20 -2.22 -0.01; Nb -0.01 2.19 -2.25; Nb 0.01 2.19 2.25; Nb -0.01 -2.23 -2.21; Nb 0.01 -2.23 2.21"}, "path": {"about": "Energies here are r²SCAN's with the quicker settings, over form A, which is the lowest with the final ones. These hops can be repeated without end, and each round advances the guest by 3.11 Å along [1 -1 0] on average.", "forms": {"A": {"energy, eV": 0.0, "form": "The guest is on a site of Nb, 0.07 Å from its centre. An atom of Nb (2.8 Å from the guest) lies off the sites, 2.26 Å from an atom of N."}, "B": {"energy, eV": 0.2, "form": "The guest is on a site of Nb, 0.53 Å from its centre. Empty or shared site: Nb (3.5 Å from the guest). An atom of Nb (2.4 Å from the guest) lies off the sites, 2.24 Å from an atom of N. An atom of Nb (4.1 Å from the guest) lies off the sites, 2.05 Å from an atom of N."}, "C": {"energy, eV": 0.26, "form": "The guest lies off the sites, 1.71 Å from the nearest. Empty or shared site: Nb (1.7 Å from the guest). An atom of Nb (2.4 Å from the guest) lies off the sites, 2.06 Å from an atom of N."}, "D": {"energy, eV": 0.01, "form": "The guest is on a site of Nb, 0.03 Å from its centre. An atom of Nb (4.2 Å from the guest) lies off the sites, 2.26 Å from an atom of N."}}, "hops": [{"from": "A", "to": "B", "in which": "an atom of Nb moves 1.08 Å", "top, eV": 0.76}, {"from": "B", "to": "C", "in which": "an atom of Nb moves 1.32 Å and the guest moves 1.29 Å", "top, eV": 1.01}, {"from": "C", "to": "B", "in which": "an atom of Nb moves 1.32 Å and the guest moves 1.29 Å", "top, eV": 1.01}, {"from": "B", "to": "B", "in which": "an atom of Nb moves 1.18 Å", "top, eV": 0.94}, {"from": "B", "to": "A", "in which": "an atom of Nb moves 1.08 Å", "top, eV": 0.76}, {"from": "A", "to": "D", "in which": "an atom of Nb moves 1.47 Å and an atom of Nb moves 1.46 Å", "top, eV": 0.71}, {"from": "D", "to": "D", "in which": "an atom of Nb moves 1.43 Å and an atom of Nb moves 1.43 Å", "top, eV": 1.18}, {"from": "D", "to": "A", "in which": "an atom of Nb moves 1.47 Å and an atom of Nb moves 1.46 Å", "top, eV": 0.71}]}, "run_times": ["r²SCAN relaxation of the perfect supercell, in our DFT code (112 atoms): 61 s on 16 vCPUs (AMD EPYC).", "r²SCAN single points at the full cutoff, on the fine mesh with a search for lower electronic states, and on the coarse mesh, in our DFT code (112 atoms): 877 s on 16 vCPUs (AMD EPYC).", "single points in PBEsol, RPBE, optB86b-vdW, in our DFT code (112 atoms): 143 s on 8 vCPUs (AMD EPYC).", "relaxations of a reference crystal or molecule in each functional, in our DFT code, 8 runs (1 to 7 atoms): 5 to 106 s each on 8 vCPUs (AMD EPYC).", "a search for forms and paths with the learned potential PET-OMat-S 1.0, which only proposes structures, 2 runs (113 atoms): 1,479 to 2,798 s each on 8 vCPUs (AMD EPYC).", "a stretch of the search for the lowest path, which is many r²SCAN relaxations and elastic bands, in our DFT code (113 atoms): 1,271 s on one H100.", "r²SCAN single points at the full cutoff, on the fine mesh with a search for lower electronic states, and on the coarse mesh, in our DFT code, 8 runs (113 atoms): 39 to 49 s each on one H100.", "single points in PBEsol, RPBE, optB86b-vdW, in our DFT code (113 atoms): 40 s on one H100."]}